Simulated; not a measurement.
{"formula": "FeAl2S4", "space_group": "Fd-3m", "property": "orbital make-up of the electronic states", "method": {"name": "r²SCAN, with Löwdin's projections of the states", "program": "our DFT code", "known_error": "In our tests on 61 crystals, our DFT code and VASP agreed within 0.05 eV on a centre and 1 point on a share nine times in ten, but another choice of orbitals often changes a share by 10 to 60% of itself, and typically moves a centre by 0.1 eV, or by 0.3 for an early metal's d and 0.7 for a metal's p."}, "notes": ["Our DFT code projects the states on free atoms' orbitals, made orthogonal by Löwdin's method, and our own script averages over energy, so counts and shares are approximate.", "The remaining notes are on the crystal's structure and ground state.", "r²SCAN can choose the wrong magnetic order, or give one to a crystal that really has none."], "caution": "The crystal's structure or ground state is in some doubt; see the notes after the results.", "values": {"filled_shells": null, "shares_of_the_band_edges_percent": null}, "structure": {"origin_choice": 2, "cell": {"a": 10.025}, "sites": [["Fe", "8a", 0.125, 0.125, 0.125], ["Al", "16d", 0.5, 0.5, 0.5], ["S", "32e", 0.2591, 0.2591, 0.2591]], "relaxed_in": "r²SCAN", "starting_structure": "a guess, made by putting other elements into another crystal's structure, and relaxing or resizing it with learned potentials"}, "ground_state": {"method": "r²SCAN", "program": "our DFT code", "energy_above_hull_meV_per_atom": 0, "magnetic_order": "antiferromagnetic"}, "notes_on_the_results": {"notes": ["A run for this analysis departs from the ground state's: the gap between the same k-points is 0.16 eV in place of 0.37. So one of the two isn't converged, or they are in different states. For that reason its figures, which follow, don't count as the crystal's values. Filled states per atom, of the shells that this analysis covers, with their centre, and in brackets their mean energies around the 10% and the 90% mark: Fe 3d, 6.2 electrons at −3.39 eV (−5.33 to −0.69); Al 3p, 1.7 electrons at −8.02 eV (−14.43 to −2.88); S 3p, 4.8 electrons at −3.93 eV (−6.66 to −1.88). Energies are from the valence-band top, and states are counted down to −12 eV, or −17 for Al 3p and S 3p. A shell may have gaps between its marks, and a little weight in a distant band can pull either one far out.", "A run for this analysis departs from the ground state's: the gap between the same k-points is 0.16 eV in place of 0.37. So one of the two isn't converged, or they are in different states. For that reason its figures, which follow, don't count as the crystal's values. States within 0.3 eV of the valence-band top: 86% Fe 3d, 6% S 3p, 2% Al 3p and 6% in other orbitals. The highest filled state itself is 84% Fe 3d, 8% S 3p, 2% Al 3p and 6% in other orbitals. States within 0.3 eV of the conduction-band bottom: 84% Fe 3d, 10% S 3p, 2% Al 3p and 4% in other orbitals. The lowest empty state itself is 85% Fe 3d, 11% S 3p and 2% Al 3p. The analysis covers only Fe 3d, Al 3p and S 3p, so any other shell, such as the s of Fe, counts among the other orbitals, however large its part.", "The remaining notes are on the crystal's structure and ground state.", "In its magnetic order, a distortion strains the crystal by up to 1.0%, which is averaged out in the structure that is given.", "Without a U, the gap in r²SCAN of a compound with moments on an open d shell can be several times too narrow."]}, "run_times": {"this_property": ["Our DFT code, r²SCAN single point with density of states, 2 runs (28 atoms, 384-point k-mesh for the density of states, spin-polarised): 1.9 min (48 k-points) and 3.2 min (180 k-points) on 16 vCPUs (AMD EPYC)."]}}